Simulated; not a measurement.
{"formula": "FrZnCmS3", "space_group": "Cmcm", "property": "effective masses", "method": {"name": "r²SCAN+rVV10 without spin–orbit coupling or phonons, as the bare bands' conductivity masses, averaged over each edge's carriers at 300 K", "program": "The DFT code and BoltzTraP2 26.3.1", "known_error": "We have no test on magnets or on f bands, whose masses depend strongly on the functional."}, "notes": ["A carrier's mass is the harmonic mean over directions.", "The distance to the next band is the least at one k-point, among the states within 0.1 eV of the edge.", "The masses are averaged over magnetic domains.", "The moments are held in their order, which a real crystal may have lost at 300 K. Another order, even of nearly the same energy, can halve or double a heavy mass.", "In reality an actinide's 5f bands are much changed by spin–orbit coupling and by correlation, which are left out, so the figures for any edge that is made of them are only a rough guide.", "The remaining notes are on the crystal's structure and ground state.", "Nearly all the compounds of Cm and Fr from which the hull is built are copies of like elements' compounds, so a missing competing phase is likelier than usual.", "The gap in r²SCAN+rVV10 is typically 20 to 30% too narrow, by our tests.", "With spin–orbit coupling a gap in r²SCAN+rVV10 is usually too narrow, so it needn't be nearer the real one than the gap without.", "r²SCAN+rVV10 can choose the wrong magnetic order, or give one to a crystal that really has none."], "caution": "Some of these results are doubtful; see the notes after them.", "values": {"electron_mass_mₑ": 1.2, "electron_masses_by_direction_mₑ": {"along a": 0.6, "along c": 2.1, "along b": 3.6}, "electron_density_of_states_mass_mₑ": 1.9, "effective_density_of_conduction_states_at_300_K_per_cm3": 6.6e+19, "distance_to_the_next_conduction_band_of_its_spin_eV": 0.03, "hole_mass_mₑ": 2.2, "hole_masses_by_direction_mₑ": {"along a": 0.97, "along b": 5.9, "along c": 7.3}, "hole_density_of_states_mass_mₑ": 5.8, "effective_density_of_valence_states_at_300_K_per_cm3": 3.5e+20, "distance_to_the_next_valence_band_of_its_spin_eV": 0.0}, "structure": {"cell": {"a": 4.062, "b": 15.562, "c": 10.731}, "sites": [["Fr", "4c", 0, 0.2623, 0.25], ["Zn", "4c", 0, 0.5417, 0.25], ["Cm", "4a", 0, 0, 0], ["S", "4c", 0, 0.9523, 0.25], ["S", "8f", 0, 0.3847, 0.564]], "relaxed_in": "r²SCAN+rVV10", "starting_structure": "a guess, made by putting other elements into another crystal's structure, with its cell estimated from like compounds, by learned potentials and a fit to DFT's volumes"}, "ground_state": {"method": "r²SCAN+rVV10", "program": "dft", "energy_above_hull_meV_per_atom": 0, "magnetic_order": "antiferromagnetic"}, "notes_on_the_results": {"notes": ["HSE06 puts a band edge in another valley, so the masses may differ from these.", "The magnetic cell is twice as large as the crystal's primitive cell. That folds the bands, so the next band can be the same one, brought from another wavevector.", "The remaining notes are on the crystal's structure and ground state.", "The ground state's band edges weren't searched for again with spin–orbit coupling, so its gap with that may be too wide."]}, "run_times": {"this_property": ["r²SCAN+rVV10 single point with band energies, 6 runs (24 atoms, 72 k-points, spin-polarised): from 78 s (bands at 2 k-points) to 12 min (bands at 320 k-points) on 16 vCPUs, summing to 35 min.", "BoltzTraP2, band interpolation and Boltzmann transport (24 atoms, 30 bands, 476 irreducible k-points): 8 s on 4 vCPUs (AMD EPYC).", "Together these used 9.4 vCPU-hours."]}}